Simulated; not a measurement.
{"formula": "Fr2LiRh3F12", "space_group": "R-3m", "property": "orbital make-up of the electronic states", "method": {"name": "r²SCAN, with Löwdin's projections of the states", "program": "our DFT code", "known_error": "In our tests on 61 crystals, our DFT code and VASP agreed within 0.05 eV on a centre and 1 point on a share nine times in ten, but another choice of orbitals often changes a share by 10 to 60% of itself, and typically moves a centre by 0.1 eV, or by 0.3 for an early metal's d and 0.7 for a metal's p."}, "notes": ["Our DFT code projects the states on free atoms' orbitals, made orthogonal by Löwdin's method, and our own script averages over energy, so counts and shares are approximate.", "A shell's centre is the mean energy of the middle 80% of its filled states, over all its element's atoms, and its marks are the means around their 10% and 90% points. Its count includes its share of the bonds, so a formally empty shell has one too.", "What a shell has below the lowest energy that is counted, as in the 2s bands of N, O and F, is left out, so its count can be short.", "Energies are from the valence-band top, and states are counted down to −12 eV. A shell may have gaps between its marks, so its centre is a mean and needn't be a level. Weight in a distant band can pull a mark far out, and the centre too.", "The shares of the highest filled and the lowest empty state are means over any states that are degenerate with them. Those within 0.3 eV can differ, since a flatter band nearby can outweigh that state.", "The rest of the states lies in shells that aren't named, such as most elements' outer s, or in no orbital, as between the atoms. Most metals' empty p shells aren't projected on, so their neighbours' counts and shares take in part of that weight.", "The values leave out spin–orbit coupling.", "The remaining notes are on the crystal's structure and ground state.", "Nearly all the compounds of Fr from which the hull is built are copies of like elements' compounds, so a missing competing phase is likelier than usual.", "In our tests on compounds of Rh, Ir, Pd, Pt or Au with oxygen or a halogen, the gap in r²SCAN was typically 30 to 50% narrower than HSE06's, which may itself be too wide."], "values": {"filled_shells": {"Rh 4d": {"electrons_per_atom": 7.1, "centre_eV": -2.06, "lower_mark_eV": -6.6, "upper_mark_eV": -0.1}, "F 2p": {"electrons_per_atom": 5.6, "centre_eV": -4.35, "lower_mark_eV": -6.7, "upper_mark_eV": -2.0}}, "shares_within_0.3_eV_of_the_valence_band_top_percent": {"Rh 4d": 69, "F 2p": 29, "the rest": 2}, "shares_within_0.3_eV_of_the_conduction_band_bottom_percent": {"Rh 4d": 72, "F 2p": 21, "the rest": 7}, "shares_of_the_highest_filled_state_percent": {"Rh 4d": 70, "F 2p": 28, "the rest": 2}, "shares_of_the_lowest_empty_state_percent": {"Rh 4d": 73, "F 2p": 20, "the rest": 7}}, "structure": {"cell": {"a": 7.295, "c": 18.404}, "sites": [["Fr", "6c", 0, 0, 0.3665], ["Li", "3a", 0, 0, 0], ["Rh", "9d", 0.5, 0, 0.5], ["F", "18h", 0.1323, 0.8677, 0.9373], ["F", "18h", 0.1348, 0.8652, 0.1913]], "relaxed_in": "r²SCAN", "starting_structure": "a guess, made by putting other elements into another crystal's structure, with its cell estimated from like compounds, by learned potentials and a fit to DFT's volumes"}, "ground_state": {"method": "r²SCAN", "program": "our DFT code", "energy_above_hull_meV_per_atom": 0, "magnetic_order": "none"}, "run_times": {"this_property": ["Our DFT code, r²SCAN single point with density of states (18 atoms, 5×5×5 k-mesh, 10×10×10 k-mesh for the density of states): 29 s on 16 vCPUs (Intel Xeon)."]}}